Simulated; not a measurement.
{"material": "Pnma Ni₃B(011) on Pnma Sr₂Si(001)", "family": "metals on semiconductors and insulators", "design": {"substrate": "Sr2Si", "film": "Ni3B", "fit": 1}, "method": "One abrupt interface between two stoichiometric slabs in vacuum, at 0 K, with the film strained to the substrate. Indices are on the axes of each space group's standard setting. Each crystal was relaxed beforehand in r²SCAN+rVV10 in VASP. The learned potential PET-MAD ranked its faces and endings, and with D3 chose the arrangement, and but for magnetic metals and some other magnets set the film's thinning and inner displacements and each slab's far face, which DFT holds as they are. r²SCAN+rVV10 in our DFT code (PAW, 480 eV, dipole correction) relaxed up to 6 Å on each side of the interface, and the same atoms of each slab alone, for up to three pairs of endings. The values are those of the pair with the highest work of separation less the cost of its two cuts, which is the potential's less what the bare slabs gain in DFT. Band edges are those of the unstrained bulk crystals in HSE06, plus any spin–orbit shift from r²SCAN in VASP, lined up by the atoms' potentials in each slab's middle, and followed to the interface along any field there.", "check_against_measurements": {"summary": "The barriers were compared with published measurements on 249 pairs, whatever face was measured and with a pair's two barriers related by its measured gap, and were 0.45 eV off for electrons and 0.53 for holes (root mean square), with the largest misses on wide gaps. Their differences between two substrates under one metal beat predicting none, though for electrons only narrowly without the gaps of over 5 eV, but those between two metals on one substrate didn't: they were 0.44 eV off against 0.38, though 70% of those measured at 0.2 eV or more had the right sign. The works were compared with those of 62 pairs, mostly from liquid drops on ceramics or glass and then raised by 28% (the median by which the solid metals' calculated surface energies exceed their liquids' measured surface tensions), and were 0.76 J/m² too high on average, most of all on nitrides, SiC and diamond, and their differences were worse than predicting none (1.04 against 0.54 J/m²). The dipole is unchecked. Where two metals' barriers were calculated to differ by 0.65 eV or more, the measured difference was typically a third of that, so a ranking of metals is the calculation's, and may not hold in real contacts. The 25 electron barriers that were calculated at 0.6 eV or less, with 1.5 eV or more for holes, were 0.5 eV too low on average. About a fifth of the library was added after this comparison: most of its magnets, ordered alloys and semimetals, every crystal of over 24 atoms, and those with Pr, Nd or a noble gas. Eleven electron barriers with those metals, seven of them Cr's, were then 0.77 eV off, or 0.43 without Cr on BN, which was 2.2 eV too low. Three more were stopped unfinished.", "properties": {"electron barrier": {"bar": "missed, with an error in a change of substrate of 0.63 eV, against a bar of 0.40 and 1.31 for predicting no change", "least_change_taken_as_resolved": "0.65 eV"}, "hole barrier": {"bar": "missed, with an error in a change of substrate of 0.80 eV, against a bar of 0.40 and 1.71 for predicting no change", "least_change_taken_as_resolved": "0.8 eV"}}, "failed": {"a barrier's change between two metals on one substrate": "an error of 0.44 eV, against a bar of 0.40 and 0.38 for predicting no change", "work of separation": "an error in a change of 1.04 J/m², against a bar of 0.45 and 0.54 for predicting no change"}}, "known_limit": "Against measurements of liquid metals on crystals with a gap, this method's works of separation did worse than predicting no change. They are those of ideal, clean faces, and can be many times the measured ones, above all on diamond, SiC and nitrides.", "warnings": ["Nothing tests how far the two crystals would react in time, or whether this interface could be grown. Other faces, endings or oxygen contents can give very different values."], "substrate": {"formula": "Sr2Si", "space_group": "Pnma", "lattice_lengths_A": [8.091, 5.12, 9.56], "face": "(001)", "cells_in_the_ending": 1, "outer_planes_before_relaxing": "Sr, SrSi at 0.8 Å, SrSi at 2.5 Å", "on_the_relaxed_bare_face": "each element's outermost atom lies at a depth of 0.0 Å for Sr and 0.8 Å for Si", "hse06_gap_eV": 0.79, "r2scan_rvv10_gap_without_spin_orbit_coupling_eV": 0.59, "spin_orbit_coupling_included": true, "bare_ionisation_energy_eV": 2.72, "bare_electron_affinity_eV": 1.93}, "film": {"formula": "Ni3B", "space_group": "Pnma", "lattice_lengths_A": [5.139, 6.54, 4.328], "face": "(011)", "cells_in_the_ending": 1, "outer_planes_before_relaxing": "Ni₂, Ni₂ at 0.3 Å, B₂ at 0.7 Å, Ni₂ at 1.0 Å", "on_the_relaxed_bare_face": "each element's outermost atom lies at a depth of 0.0 Å for Ni and 0.5 Å for B", "note": "The lattice lengths are the unstrained crystal's, and the bare levels the strained film's.", "bare_work_function_eV": 4.85}, "fit": "1 cell of Ni₃B(011) on 1 of Sr₂Si(001), with [100] along [010], in 41.4 Å² and 94 atoms; the film is strained by +3.2% and −0.4% in the plane and −1.1% along its normal", "values": {"electron_barrier_eV": 0.39, "hole_barrier_eV": 0.4, "work_of_separation_J_per_m2": 2.66, "shortest_distance_across_A": 2.23, "interface_dipole_eV": 2.53}, "standard_errors": {"work_of_separation_J_per_m2": 0.12, "electron_barrier_eV": 0.02, "hole_barrier_eV": 0.02, "interface_dipole_eV": 0.14, "shortest_distance_across_A": 0.03}, "definitions": {"electron_barrier_eV": "The substrate's conduction edge less the Fermi level.", "hole_barrier_eV": "The Fermi level less the substrate's valence edge.", "work_of_separation_J_per_m2": "The energy to part the interface into two relaxed slabs, with the film still strained.", "shortest_distance_across_A": "The shortest distance between an atom of the substrate and one of the film.", "interface_dipole_eV": "How far joining raises the film's levels against the substrate's, from where a common vacuum level puts them.", "standard_errors": "Rough allowances for tied endings, a field in a slab, charge in r²SCAN's bands or a semimetal's gap on the k-mesh. They aren't statistical, and leave out the method's own error."}, "search": ["the learned potential PET-MAD, with D3's dispersion, relaxed 48 placings of 3 pairs of endings, and has a work of separation of 2.75 J/m² for this one", "Sr₂Si ends, before relaxing and in one cell of its face, in Sr, SrSi at 0.8 Å, SrSi at 2.5 Å", "Ni₃B ends, before relaxing and in one cell of its face, in Ni₂, Ni₂ at 0.3 Å, B₂ at 0.7 Å, Ni₂ at 1.0 Å"], "other_endings": ["in the same DFT with Ni₃B ending in Ni, Ni at 0.9 Å, Ni₂ at 1.2 Å, B₂ at 1.6 Å (the cut goes through a plane of Ni₂, and leaves it partly filled, with Ni), which ranks 0.02 J/m² behind: electron barrier 0.44 eV, hole barrier 0.36 eV, dipole +2.24 eV and work of separation 2.89 J/m², with a bare work function of 4.61 eV for Ni₃B and Ni–Si nearest across (its joined cell's furthest atom, of Sr, moved 0.39 Å)", "in the same DFT with Ni₃B ending in Ni₂, B₂ at 0.3 Å, Ni₂ at 0.7 Å, Ni₂ at 1.4 Å, which ranks 0.26 J/m² behind: electron barrier 0.43 eV, hole barrier 0.36 eV, dipole +2.22 eV and work of separation 2.65 J/m², with a bare work function of 4.58 eV for Ni₃B and B–Si nearest across (its joined cell's furthest atom, of Si, moved 0.70 Å)", "another pair of endings ties with the first, in this ranking or in the potential's alone, so its values could have come first"], "bonding": "shortest distance across 2.23 Å (Ni–Si, the film's atom first); contacts within 1.17 times their covalent radii and 0.7 Å of both atoms' shortest: Ni–Si 7.2 per nm² at 2.23–2.42 Å, B–Sr 4.8 per nm² at 2.78–2.82 Å, Ni–Sr 16.9 per nm² at 2.85–3.44 Å", "structure": {"cell_A": [[5.12, 0.0, 0.0], [0.0, 8.091, 0.0], [0.0, 0.0, 50.4]], "symbols": "Sr Si Sr Sr Si Sr Sr Si Sr Sr Si Sr Sr Si Sr Sr Si Sr Sr Si Sr Sr Si Sr Sr Si Sr Sr Si Sr Ni Ni Ni Ni B B Ni Ni Ni Ni B B Ni Ni Ni Ni Ni Ni Ni Ni B B Ni Ni Ni Ni B B Ni Ni Ni Ni Ni Ni Ni Ni B B Ni Ni Ni Ni B B Ni Ni Ni Ni Ni Ni Ni Ni B B Ni Ni Ni Ni B B Ni Ni Ni Ni", "substrate_atoms": 30, "positions_from_the_learned_potential_A": [[3.84, 3.73, 6.88], [1.28, 2.08, 7.66], [1.27, 7.06, 7.51], [3.84, 1.16, 9.25], [3.83, 6.07, 9.3], [1.28, 4.01, 10.09], [1.28, 8.0, 11.54], [3.84, 2.05, 12.25], [3.84, 5.27, 12.49], [1.28, 2.82, 13.98], [1.28, 6.04, 14.21], [3.84, 0.15, 14.91], [3.84, 4.2, 16.34], [1.28, 1.99, 17.03], [1.28, 6.86, 17.27], [3.84, 1.23, 18.76], [3.84, 6.1, 18.99], [1.28, 3.89, 19.69], [1.28, 7.94, 21.12], [3.84, 2.05, 21.81], [3.84, 5.27, 22.05], [1.28, 2.82, 23.54], [1.28, 6.04, 23.77], [3.85, 0.15, 24.46], [3.85, 4.13, 25.84], [1.27, 1.89, 26.43], [1.26, 6.91, 27.05], [3.85, 1.04, 28.43], [3.79, 5.98, 28.8], [1.39, 3.73, 28.99], [1.48, 5.67, 43.52], [3.88, 1.62, 43.52], [0.6, 8.04, 43.35], [4.76, 4.0, 43.35], [3.33, 5.34, 43.07], [2.03, 1.29, 43.07], [2.98, 7.54, 42.82], [2.38, 3.49, 42.82], [4.81, 6.14, 42.06], [0.55, 2.09, 42.06], [4.54, 0.32, 41.81], [0.82, 4.37, 41.81], [2.35, 5.63, 41.34], [3.02, 1.59, 41.34], [1.24, 7.9, 41.01], [4.12, 3.85, 41.01], [1.56, 3.34, 40.21], [3.81, 7.38, 40.21], [0.44, 5.56, 39.85], [4.92, 1.51, 39.85], [3.37, 2.77, 39.52], [2.0, 6.81, 39.52], [3.05, 5.12, 39.15], [2.31, 1.07, 39.15], [4.88, 3.63, 38.52], [0.49, 7.67, 38.52], [4.56, 5.96, 38.16], [0.8, 1.91, 38.16], [2.33, 3.19, 37.84], [3.03, 7.23, 37.84], [1.26, 5.45, 37.48], [4.1, 1.4, 37.48], [1.54, 0.83, 36.64], [3.82, 4.87, 36.64], [0.47, 3.09, 36.28], [4.89, 7.13, 36.28], [3.36, 0.32, 35.96], [2.0, 4.36, 35.96], [3.05, 2.65, 35.6], [2.32, 6.7, 35.6], [4.88, 1.12, 34.97], [0.5, 5.23, 34.96], [4.54, 3.56, 34.64], [0.79, 7.48, 34.55], [2.34, 0.69, 34.25], [2.97, 4.77, 34.28], [1.23, 2.96, 33.9], [4.09, 6.96, 33.88], [1.54, 6.45, 32.93], [3.78, 2.44, 33.2], [0.44, 0.57, 32.77], [4.83, 4.72, 32.79], [3.42, 6.07, 32.18], [2.0, 1.81, 32.39], [3.19, 0.13, 32.02], [2.3, 4.29, 32.04], [4.88, 6.95, 30.73], [0.45, 2.78, 31.49], [4.67, 1.0, 31.07], [0.79, 5.29, 31.28], [2.28, 6.43, 30.52], [3.22, 2.34, 30.89], [1.4, 0.69, 30.55], [4.13, 4.61, 30.52]], "relaxed_positions_A": [[3.84, 3.73, 6.88], [1.28, 2.08, 7.66], [1.27, 7.06, 7.51], [3.84, 1.16, 9.25], [3.83, 6.07, 9.3], [1.28, 4.01, 10.09], [1.28, 8.0, 11.54], [3.84, 2.05, 12.25], [3.84, 5.27, 12.49], [1.28, 2.82, 13.98], [1.28, 6.04, 14.21], [3.84, 0.15, 14.91], [3.84, 4.2, 16.34], [1.28, 1.99, 17.03], [1.28, 6.86, 17.27], [3.84, 1.23, 18.76], [3.84, 6.1, 18.99], [1.28, 3.89, 19.69], [1.28, 7.94, 21.12], [3.84, 2.05, 21.81], [3.84, 5.27, 22.05], [1.28, 2.82, 23.54], [1.28, 6.04, 23.77], [3.84, 0.16, 24.46], [3.87, 4.16, 25.85], [1.31, 1.89, 26.44], [1.28, 6.94, 27.06], [3.88, 1.07, 28.42], [3.8, 6.02, 28.83], [1.39, 3.77, 28.96], [1.47, 5.64, 43.53], [3.87, 1.59, 43.53], [0.59, 8.01, 43.36], [4.75, 3.97, 43.36], [3.32, 5.31, 43.07], [2.02, 1.26, 43.07], [2.97, 7.51, 42.83], [2.37, 3.46, 42.82], [4.8, 6.1, 42.07], [0.54, 2.06, 42.07], [4.53, 0.29, 41.82], [0.81, 4.34, 41.82], [2.34, 5.6, 41.34], [3.0, 1.56, 41.34], [1.23, 7.86, 41.02], [4.11, 3.82, 41.02], [1.55, 3.3, 40.21], [3.8, 7.35, 40.21], [0.43, 5.53, 39.86], [4.91, 1.48, 39.86], [3.36, 2.74, 39.53], [1.98, 6.78, 39.53], [3.04, 5.09, 39.15], [2.3, 1.04, 39.15], [4.87, 3.59, 38.53], [0.48, 7.64, 38.53], [4.55, 5.92, 38.17], [0.79, 1.88, 38.17], [2.32, 3.15, 37.84], [3.02, 7.2, 37.84], [1.25, 5.41, 37.48], [4.09, 1.37, 37.49], [1.53, 0.8, 36.64], [3.81, 4.84, 36.64], [0.46, 3.06, 36.29], [4.88, 7.1, 36.29], [3.35, 0.29, 35.96], [1.99, 4.33, 35.96], [3.03, 2.62, 35.6], [2.31, 6.66, 35.6], [4.87, 1.09, 34.97], [0.49, 5.19, 34.96], [4.53, 3.52, 34.64], [0.78, 7.46, 34.57], [2.33, 0.67, 34.27], [2.97, 4.74, 34.29], [1.22, 2.93, 33.91], [4.08, 6.94, 33.89], [1.52, 6.43, 32.95], [3.78, 2.4, 33.19], [0.47, 0.55, 32.76], [4.82, 4.7, 32.79], [3.4, 6.03, 32.18], [1.99, 1.83, 32.36], [3.15, 0.14, 32.04], [2.27, 4.26, 32.06], [4.88, 6.94, 30.79], [0.42, 2.77, 31.47], [4.65, 0.99, 31.09], [0.79, 5.27, 31.27], [2.26, 6.44, 30.54], [3.21, 2.35, 30.88], [1.39, 0.7, 30.52], [4.11, 4.62, 30.53]], "largest_force_eV_per_A": 0.018}, "run_times": ["structure search with the learned potential PET-MAD and D3 (94 atoms): 156 s on 16 vCPUs (Intel Xeon).", "r²SCAN+rVV10 potentials and edges of a bulk crystal in our DFT code (12 atoms): 6 s on 16 vCPUs (AMD EPYC).", "HSE06 band edges of a bulk crystal in our DFT code (12 atoms): 10 s on 16 vCPUs (AMD EPYC).", "r²SCAN+rVV10 relaxation of a slab in our DFT code, 7 runs (30 to 94 atoms): 28 to 498 s each on 16 vCPUs (Intel Xeon).", "r²SCAN+rVV10 single point of a slab in our DFT code, 7 runs (30 to 94 atoms): 24 to 897 s each on 16 vCPUs (AMD EPYC, Intel Xeon)."]}